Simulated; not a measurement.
{"formula": "Hf2Ni2Ir4B", "space_group": "I4/mmm", "property": "Bader charges", "method": {"name": "r²SCAN, with Bader's analysis of the density", "program": "our DFT code", "known_error": "In our tests on over 100 crystals, our DFT code's and VASP's mean charges of an element differed by 0.01 e in the median, and by about 0.3 e at most, in perchlorates, where our DFT code's match a calculation with all the electrons."}, "notes": ["A Bader charge is not an oxidation state: in a salt it's usually smaller, and in an alloy it also counts how the atoms share the space.", "Our own script averages the atoms' charges, and gives any maximum of the density on a bond between two like atoms of a non-metal or metalloid to those atoms.", "Electrons between the atoms, as in an electride, count as an atom's unless the density has a maximum there.", "The values leave out spin–orbit coupling."], "caution": "The crystal's structure or ground state is in some doubt; see the notes after the results.", "values": {"mean_charges_e": {"Hf": 1.89, "Ni": -0.05, "Ir": -0.96, "B": 0.14}, "mean_basin_volumes_Å3": {"Hf": 11.6, "Ni": 11.3, "Ir": 18.1, "B": 5.6}}, "structure": {"cell": {"a": 5.673, "c": 7.694}, "sites": [["Hf", "4d", 0, 0.5, 0.25], ["Ni", "4e", 0, 0, 0.2596], ["Ir", "8h", 0.2572, 0.2572, 0], ["B", "2a", 0, 0, 0]], "relaxed_in": "r²SCAN", "starting_structure": "a guess, made by putting other elements into another crystal's structure, and relaxing or resizing it with learned potentials"}, "ground_state": {"method": "r²SCAN", "program": "our DFT code", "energy_above_hull_meV_per_atom": 0, "magnetic_order": "antiferromagnetic", "kind_of_order_is_decided_in_this_method": false}, "notes_on_the_results": {"notes": ["The remaining notes are on the crystal's structure and ground state.", "The magnetic order is undecided, since the lowest states are too close to rank with confidence. DFT often gives a metal weak moments that the real one lacks, so this one's may not be real."]}, "run_times": {"this_property": ["Our DFT code, r²SCAN single point with Bader charges (9 atoms, 9×9×9 k-mesh, spin-polarised): 2.8 min on 4 vCPUs (AMD EPYC)."]}}